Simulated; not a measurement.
{"formula": "Ba5Al2Si7", "space_group": "C2/m", "property": "orbital make-up of the electronic states", "method": {"name": "r²SCAN, with Löwdin's projections of the states", "program": "our DFT code", "known_error": "In our tests on 61 crystals, our DFT code and VASP agreed within 0.05 eV on a centre and 1 point on a share nine times in ten, but another choice of orbitals often changes a share by 10 to 60% of itself, and typically moves a centre by 0.1 eV, or by 0.3 for an early metal's d and 0.7 for a metal's p."}, "notes": ["Our DFT code projects the states on free atoms' orbitals, made orthogonal by Löwdin's method, and our own script averages over energy, so counts and shares are approximate.", "A shell's centre is the mean energy of the middle 80% of its filled states, over all its element's atoms, and its marks are the means around their 10% and 90% points. Its count includes its share of the bonds, so a formally empty shell has one too.", "Energies are from the Fermi level, and states are counted down to −17 eV. A shell may have gaps between its marks, so its centre is a mean and needn't be a level. Weight in a distant band can pull a mark far out, and the centre too.", "Densities of states are of both spins, and are converged to about 5%, except beside narrow peaks and in dips. Those at the Fermi level are averaged over about 0.1 eV, so beside a steep edge they take in its tail.", "The rest of the states lies in shells that aren't named, such as most elements' outer s, or in no orbital, as between the atoms. Most metals' empty p shells aren't projected on, so their neighbours' counts and shares take in part of that weight.", "The empty d shell of Ba is projected on for the shares, and not for the counts.", "The d shell of Ba is wide enough to take in part of the neighbours' states, so its weight at the Fermi level can be too high.", "These states are calculated without spin–orbit coupling, which would split Ba 5p."], "values": {"filled_shells": {"Ba 5p": {"electrons_per_atom": 6.0, "centre_eV": -13.9, "lower_mark_eV": -14.2, "upper_mark_eV": -13.3}, "Al 3p": {"electrons_per_atom": 2.4, "centre_eV": -3.57, "lower_mark_eV": -10.0, "upper_mark_eV": -0.9}, "Si 3p": {"electrons_per_atom": 3.3, "centre_eV": -2.78, "lower_mark_eV": -7.6, "upper_mark_eV": -0.9}}, "states_at_the_fermi_level_per_eV_per_atom": 0.35, "mean_states_per_eV_per_atom_in_ranges_from_the_fermi_level": {"−1.5 to 0 eV": 0.36, "−0.3 to 0 eV": 0.36, "0 to 0.3 eV": 0.33, "0 to 1.5 eV": 0.44}, "shares_at_the_fermi_level_percent": {"Ba 5d": 50, "Si 3p": 30, "Al 3p": 10, "the rest": 10}, "states_at_the_fermi_level_per_eV_per_atom_of_its_element": {"Ba 5d": 0.48, "Al 3p": 0.23, "Si 3p": 0.21}}, "structure": {"cell": {"a": 8.512, "b": 10.365, "c": 18.336, "beta": 103.15}, "sites": [["Ba", "4g", 0, 0.2104, 0], ["Ba", "4h", 0, 0.2495, 0.5], ["Ba", "4i", 0.2577, 0, 0.8563], ["Ba", "8j", 0.1531, 0.2247, 0.2875], ["Al", "4i", 0.2766, 0, 0.57], ["Al", "4i", 0.4228, 0, 0.2359], ["Si", "4i", 0.0729, 0, 0.6465], ["Si", "4i", 0.1494, 0, 0.1427], ["Si", "4i", 0.2059, 0, 0.4317], ["Si", "4i", 0.3203, 0, 0.052], ["Si", "4i", 0.434, 0, 0.37], ["Si", "8j", 0.1515, 0.3235, 0.8585]], "relaxed_in": "r²SCAN", "starting_structure": "a guess, made by putting other elements into another crystal's structure, and relaxing or resizing it with learned potentials"}, "ground_state": {"method": "r²SCAN", "program": "our DFT code", "energy_above_hull_meV_per_atom": 0, "magnetic_order": "none"}, "notes_on_the_results": {"notes": ["Within 1.5 eV of the Fermi level the density of states, per eV and atom and averaged over about 0.1 eV, is highest (0.65) at the lower end of that range. Within 1.5 eV of the Fermi level it is lowest (0.21) at −0.90 eV."]}, "run_times": {"this_property": ["Our DFT code, r²SCAN single point with density of states, 2 runs (28 atoms, 108 k-points, 400-point k-mesh for the density of states): 2.0 to 2.2 min each on 16 vCPUs (AMD EPYC).", "Of these, the runs added for the analysis of the shells (methods run: r²SCAN) used 33 vCPU-minutes.", "Of these, the runs added for the analysis of the Fermi level (methods run: r²SCAN) used 35 vCPU-minutes.", "A calculation may also rest on runs that weren't added for it."]}}